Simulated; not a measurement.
{"film": "amorphous In–Ga oxide (In:Ga = 3:1)", "defect": "an added N₂ molecule", "series": "N₂ molecules in amorphous In–Ga oxide (In:Ga = 3:1), from site to site", "method": "Plane-wave PAW DFT in our DFT code, at the one k-point (¼, ¼, ¼) and at the film's own fixed lattice. r²SCAN found the structures, with the middle of a smooth cutoff at 330 eV in the searches and then at 540 eV. HSE06, DD-PBE0 and HISS are single points at those structures, at 510 eV. DD-PBE0 has 1/ε∞ = 0.255 of exact exchange, by the film's calculated ε∞, and HISS is a double range-separated hybrid. An even number of electrons was relaxed without spin, and then tested for a lower magnetic state in r²SCAN, but not in the hybrids. \"HSE06, relaxed\" is no single point, but has each structure converged again in HSE06. At each charge DFT relaxed starting structures about the site. Where a first round of those gave a form of the wanted sort, with an even number of electrons, a learned potential proposed more. The lowest form of that sort was taken, which needn't be the lowest in the cell. Where hops were searched, it then settled, step by step, into any lower minimum that it reaches with its charge kept, either over less than 0.2 eV or, if that minimum is no hop away, by a way no higher than its lowest hop. The film wasn't annealed about it. Only whole, neutral N₂ was searched. The first starts lay within about 3.5 Å of the chosen O, and were followed wherever they relaxed to. No dispersion correction was added, which would lower a molecule's energy in the film. Its turning and rattling are treated as harmonic vibrations, which is crude in a wide void. A hop moves the defect by over 1.5 Å, or changes which anions are bonded to each other. It keeps its charge all the way, and in r²SCAN has a barrier back of at least 0.15 eV. Ways on which the charge leaves for a band weren't aimed at, and don't count. A hop may only cross the void that it's in, and leaving that can take several times as much, so the lowest doesn't show how mobile it is. It starts beside its cell's widest void, so the barriers to leaving that are probably higher than those between narrower places. A hop's barrier is r²SCAN's highest saddle over the start, with no zero-point energy or correction for images. Where it has several, those within 0.1 eV of that one were tested too, and some lower ones, as where its prefactor is large. Its rate adds the waiting time over any of them that lengthens the wait by a quarter or more in some method. An untested one may still be the slowest. A rate is along that one way, and counts no time in any minimum but the start. A hop's end may fall further. A single hop may be undone, so these aren't the activation energies of diffusion. Climbing-image nudged elastic bands (NEBs) ran towards the likeliest neighbouring minima. A saddle was sought at each hump, and any that converged was relaxed down both sides, until saddles, or NEBs with no hump, joined the two ends, or a few rounds had run. The lowest hops found are given, with each sort of end in turn. Rates are from harmonic transition-state theory with quantum modes and no thermal expansion, times Skodje and Truhlar's tunnelling factor for a parabolic barrier. A prefactor is one saddle's rate divided by exp(−barrier/kT), so it includes the zero-point energy, which the barrier leaves out. Every method's rate has r²SCAN's prefactor, in which any other mode within 15 cm⁻¹ of zero counts as 15. The modes are the whole cell's, at the lower cutoff. Structures and charges are r²SCAN's. A way that was still unjoined after a few rounds of NEBs was dropped, unless those put it under every joined hop, in which case more were run. In, Ga and Zn count as bonded to O, F or N within 2.65, 2.35 and 2.5 Å, and to Cl within 0.35 more. Two anions are bonded within 2.1 Å, or 2.3 with Cl. A metal's count of O leaves out an added O₂. Its bond to O is broken or made if it passes that length by 0.15 Å on both sides.", "film's_making": "The film is modelled by 8 cubic, periodic and stoichiometric cells of 180 atoms, with no surface and no hydrogen of their own. A learned potential cooled each from a melt, at 10 K/ps from 1,900 to 700 K, at no pressure. r²SCAN relaxed the cells to zero pressure, though a cube keeps a shear stress of about 1 GPa, and aged them: it put a vacancy (neutral, and +2) or a proton at each O, or a hydride beside each metal atom, relaxed, undid that and relaxed again, and kept any form that was over 0.04 eV lower with no O–O or metal–metal bond. A wider search can still find lower ones. A sputtered or ALD film isn't made so, and its structure may differ.", "known_errors": "At 14 sites of seven such defects in two compositions, r²SCAN's search was repeated with about twice the starts and paths. Two, of F and Cl in an O's place, found lower starts and hadn't ended. Of the others' 14 lowest barriers, eight stayed within 0.05 eV, and six fell, by 3 to 23%, so a lower hop is often missed. Converged again in cells four times as large, in r²SCAN at the lower cutoff, 13 barriers moved by 0.06 eV (root mean square; 4% of their mean), and one of them by about 20%. Another, which moves 26 atoms, didn't converge there. At the same structures, 94 r²SCAN barriers, none of them O₂'s, differed in VASP by 0.05 eV (root mean square; 4% of their mean), and the oxide ion's by 9%. Against the RPA at the same structures, 131 barriers of F, Cl, N₂ and the oxide ion differed by 8% in r²SCAN, 4% in HSE06, 5% in DD-PBE0 and 14% in HISS (root mean squares, over their mean of 1.3 eV). These defects' prefactors weren't tested, and nor was the harmonic approximation.", "lab_check": "We know of no measured barrier or rate that is surely this defect's, so these values are unchecked.", "cell": {"atoms": "In54 Ga18 O108", "side_Å": 13.21, "film's_density_g/cm³": 6.51}, "site": "cell 5, site 119, an O that was chosen beside its cell's widest void", "charges": [{"charge": "0", "start": {"it_is": "an N₂ molecule", "bonds": ["N–N at 1.097 Å"], "its_anions": [{"atom": "N", "its_metals_(and_how_many_O_each_has)": "none", "Bader_charge_e": 0.03}, {"atom": "N", "its_metals_(and_how_many_O_each_has)": "In at 2.51 Å (5 O)", "Bader_charge_e": -0.15}]}, "search": "12 relaxations at neighbouring places, 8 NEBs and 6 saddles, some of which may be the same", "hops": [{"hop": "N₂ moves to another place", "its_move_Å": 3.52, "saddles_on_the_way": 3, "at_the_highest": "a rearrangement on the way", "film's_change": {"furthest_move": "N by 3.60 Å", "move_over_0.5_Å": "2 N"}, "saddle": {"its_unstable_mode_moves_most": "O", "bonds": ["N–N at 1.097 Å"], "its_anions": [{"atom": "N", "its_metals_(and_how_many_O_each_has)": "none", "Bader_charge_e": -0.05}, {"atom": "N", "its_metals_(and_how_many_O_each_has)": "none", "Bader_charge_e": -0.04}], "moving_O's_metals": "Ga at 1.87 Å (4 O), In at 2.06 Å (5 O), In at 2.17 Å (6 O)", "atoms_within_3.5_Å_of_the_moving_O_xyz": "O 0.00 0.00 0.00; Ga -1.07 1.25 -0.88; In -1.51 -0.95 1.04; In 1.59 -1.46 0.15; O 2.29 0.10 1.49; O -0.62 0.73 -2.57; O -2.71 0.45 -0.33; Ga 1.02 1.21 2.29; O 0.08 -2.26 1.65; O -0.73 1.88 2.22; O -0.58 2.95 -0.46; In -1.09 -1.75 -2.25; O 0.56 -2.72 -1.30; O 2.73 -0.46 -1.39; O -2.03 -2.55 -0.23; O 2.00 2.04 -1.95", "imaginary_wavenumber_cm⁻¹": 82}, "end": {"it_is": "an N₂ molecule", "bonds": ["N–N at 1.095 Å"], "its_anions": [{"atom": "N", "its_metals_(and_how_many_O_each_has)": "none", "Bader_charge_e": -0.09}, {"atom": "N", "its_metals_(and_how_many_O_each_has)": "none", "Bader_charge_e": 0.0}]}, "end_over_the_start_eV": {"r²SCAN": 0.13, "HSE06": 0.02, "DD-PBE0": 0.02, "HISS": -0.06, "HSE06, relaxed": 0.02}, "barrier_eV": {"r²SCAN": 0.49, "HSE06": 0.48, "DD-PBE0": 0.48, "HSE06, relaxed": 0.49}, "barrier's_range_across_methods": {"eV": 0.06, "percent_of_their_mean": 11}, "zero-point_change_eV": -0.02, "other_saddles_that_slow_it": [{"over_r²SCAN's_highest_eV": {"r²SCAN": -0.06, "HSE06": -0.02, "DD-PBE0": -0.01, "HISS": 0.07}, "imaginary_wavenumber_cm⁻¹": 33, "zero-point_change_eV": -0.04, "prefactor_THz": {"100 °C": 20.0, "250 °C": 18.0, "400 °C": 17.0}}], "rates": {"100 °C": {"prefactor_THz": 21.0, "log10_of_the_rate_per_second": {"r²SCAN": 6.6, "HSE06": 6.7, "DD-PBE0": 6.6, "HISS": 5.2, "HSE06, relaxed": 6.5}, "range_in_decades": 1.5}, "250 °C": {"prefactor_THz": 20.0, "log10_of_the_rate_per_second": {"r²SCAN": 8.5, "HSE06": 8.5, "DD-PBE0": 8.4, "HISS": 7.4, "HSE06, relaxed": 8.4}, "range_in_decades": 1.1}, "400 °C": {"prefactor_THz": 20.0, "log10_of_the_rate_per_second": {"r²SCAN": 9.5, "HSE06": 9.5, "DD-PBE0": 9.4, "HISS": 8.6, "HSE06, relaxed": 9.4}, "range_in_decades": 0.8}}, "notes": ["Its rates count the other saddle given too, while the barrier and the prefactor beside them are those of r²SCAN's highest alone. A height over it is from single points at both saddles, as the search left them, with spin tested only at a narrow gap. Relaxed HSE06 takes HSE06's."]}], "barriers_of_the_other_hops_that_were_found,_in_r²SCAN_at_the_lower_cutoff_eV": [3.47]}], "note_on_the_runs": "A run of rough relaxations has up to four, with the time of all and the steps of the longest.", "run_times": ["rough r²SCAN relaxations of a search, in our DFT code, 3 runs (182 atoms): 778 to 1,219 s each on 4 vCPUs (AMD EPYC, Intel Xeon).", "rough r²SCAN bands, with their saddles and descents, in our DFT code, 8 runs (182 atoms): 620 to 4,712 s each on 4 vCPUs (AMD EPYC, Intel Xeon).", "r²SCAN saddle search and single point, in our DFT code (182 atoms): 655 s on 8 vCPUs (Intel Xeon).", "single points in HSE06, DD-PBE0, HISS, with the search for lower states, in our DFT code, 2 runs (182 atoms): 917 to 2,094 s each on 16 vCPUs (AMD EPYC, Intel Xeon).", "HSE06 saddle search and single point, in our DFT code (182 atoms): 1,361 s on 16 vCPUs (Intel Xeon).", "r²SCAN relaxation and single point, in our DFT code (182 atoms): 535 s on 8 vCPUs (Intel Xeon).", "HSE06 relaxation and single point, in our DFT code (182 atoms): 494 s on 16 vCPUs (AMD EPYC).", "the whole cell's rough r²SCAN force constants, by finite differences, in our DFT code, 3 runs (182 atoms): 232 to 304 s each on one H100.", "single points in r²SCAN, HSE06, DD-PBE0, HISS, with the search for lower states, in our DFT code, 2 runs (182 atoms): 45 to 46 s each on one H100."]}